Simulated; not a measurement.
{"formula": "Ba2Zr6BBr17", "space_group": "I4/m", "property": "effective masses", "method": {"name": "r²SCAN+rVV10 without spin–orbit coupling or phonons, as the bare bands' conductivity masses, averaged over each edge's carriers at 300 K", "program": "The DFT code and BoltzTraP2 26.3.1", "known_error": "In our tests against HSE06 with spin–orbit coupling, r²SCAN's mean masses were 8% off for the electrons of 12 semiconductors and 13% off for the holes of nine, which were mostly too light."}, "notes": ["A carrier's mass is the harmonic mean over directions.", "The distance to the next band is the least at one k-point, among the states within 0.1 eV of the edge.", "Coordinates of k are in the reciprocal axes of the conventional cell.", "The remaining notes are on the crystal's structure and ground state.", "The gap of a halide in r²SCAN+rVV10 is typically 25 to 35% too narrow, by our tests."], "caution": "Some of these results are doubtful; see the notes after them.", "values": {"electron_mass_mₑ": 2.7, "electron_masses_by_direction_mₑ": {"in the ab plane": 2.0, "along c": 8.9}, "electron_density_of_states_mass_mₑ": 3.1, "effective_density_of_conduction_states_at_300_K_per_cm3": 1.4e+20, "conduction_bottom_at": "zone-boundary point k = (1, 0, 0)", "distance_to_the_next_conduction_band_eV": 0.88, "hole_mass_mₑ": 2.5, "hole_masses_by_direction_mₑ": {"in the ab plane": 35, "along c": 0.87}, "hole_density_of_states_mass_mₑ": 12, "effective_density_of_valence_states_at_300_K_per_cm3": 1e+21, "valence_top_at": "near k = (0.23, 0.26, 0.44)", "distance_to_the_next_valence_band_eV": 0.0}, "structure": {"cell": {"a": 11.995, "c": 10.345}, "sites": [["Ba", "4d", 0, 0.5, 0.25], ["Zr", "4e", 0, 0, 0.2267], ["Zr", "8h", 0.0696, 0.1811, 0], ["B", "2a", 0, 0, 0], ["Br", "2b", 0, 0, 0.5], ["Br", "8h", 0.1449, 0.4074, 0], ["Br", "8h", 0.1274, 0.712, 0], ["Br", "16i", 0.0839, 0.2075, 0.257]], "relaxed_in": "r²SCAN+rVV10", "starting_structure": "a guess, made by putting other elements into another crystal's structure, and relaxing or resizing it with learned potentials"}, "ground_state": {"method": "r²SCAN+rVV10", "program": "dft", "energy_above_hull_meV_per_atom": 0, "magnetic_order": "none"}, "notes_on_the_results": {"notes": ["The valence band comes within 0.02 eV of its top at a point near k = (0.03, 0.04, 0.42) too.", "HSE06 puts the valence top at zone-boundary point k = (0.5, 0, 0.5), so the holes' masses may differ from these."]}, "run_times": {"this_property": ["r²SCAN+rVV10 single point with band energies, 6 runs (26 atoms, 3×3×3 k-mesh): from 11 s (bands at 2 k-points) to 2.7 min (bands at 320 k-points) on 16 vCPUs (Intel Xeon), summing to 7.3 min.", "BoltzTraP2, band interpolation and Boltzmann transport (26 atoms, 4 bands, 342 irreducible k-points): 3 s on 4 vCPUs (Intel Xeon).", "Together these used 1.9 vCPU-hours."]}}